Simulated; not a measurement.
{"material": "Pm-3m LuPd(110) on I-42d ZnGeP₂(110)", "family": "metals on semiconductors and insulators", "design": {"substrate": "ZnGeP2", "film": "LuPd", "fit": 1}, "method": "One abrupt interface between two stoichiometric slabs in vacuum, at 0 K, with the film strained to the substrate. Indices are on the axes of each space group's standard setting. Each crystal was relaxed beforehand in r²SCAN+rVV10 in VASP. The learned potential PET-MAD ranked its faces and endings, and with D3 chose the arrangement, and but for magnetic metals and some other magnets set the film's thinning and inner displacements and each slab's far face, which DFT holds as they are. r²SCAN+rVV10 in our DFT code (PAW, 480 eV, dipole correction) relaxed up to 6 Å on each side of the interface, and the same atoms of each slab alone, for up to three pairs of endings. The values are those of the pair with the highest work of separation less the cost of its two cuts, which is the potential's less what the bare slabs gain in DFT. Band edges are those of the unstrained bulk crystals in HSE06, plus any spin–orbit shift from r²SCAN in VASP, lined up by the atoms' potentials in each slab's middle, and followed to the interface along any field there.", "check_against_measurements": {"summary": "The barriers were compared with published measurements on 249 pairs, whatever face was measured and with a pair's two barriers related by its measured gap, and were 0.45 eV off for electrons and 0.53 for holes (root mean square), with the largest misses on wide gaps. Their differences between two substrates under one metal beat predicting none, though for electrons only narrowly without the gaps of over 5 eV, but those between two metals on one substrate didn't: they were 0.44 eV off against 0.38, though 70% of those measured at 0.2 eV or more had the right sign. The works were compared with those of 62 pairs, mostly from liquid drops on ceramics or glass and then raised by 28% (the median by which the solid metals' calculated surface energies exceed their liquids' measured surface tensions), and were 0.76 J/m² too high on average, most of all on nitrides, SiC and diamond, and their differences were worse than predicting none (1.04 against 0.54 J/m²). The dipole is unchecked. Where two metals' barriers were calculated to differ by 0.65 eV or more, the measured difference was typically a third of that, so a ranking of metals is the calculation's, and may not hold in real contacts. The 25 electron barriers that were calculated at 0.6 eV or less, with 1.5 eV or more for holes, were 0.5 eV too low on average. About a fifth of the library was added after this comparison: most of its magnets, ordered alloys and semimetals, every crystal of over 24 atoms, and those with Pr, Nd or a noble gas. Eleven electron barriers with those metals, seven of them Cr's, were then 0.77 eV off, or 0.43 without Cr on BN, which was 2.2 eV too low. Three more were stopped unfinished.", "properties": {"electron barrier": {"bar": "missed, with an error in a change of substrate of 0.63 eV, against a bar of 0.40 and 1.31 for predicting no change", "least_change_taken_as_resolved": "0.65 eV"}, "hole barrier": {"bar": "missed, with an error in a change of substrate of 0.80 eV, against a bar of 0.40 and 1.71 for predicting no change", "least_change_taken_as_resolved": "0.8 eV"}}, "failed": {"a barrier's change between two metals on one substrate": "an error of 0.44 eV, against a bar of 0.40 and 0.38 for predicting no change", "work of separation": "an error in a change of 1.04 J/m², against a bar of 0.45 and 0.54 for predicting no change"}}, "known_limit": "Against measurements of liquid metals on crystals with a gap, this method's works of separation did worse than predicting no change. They are those of ideal, clean faces, and can be many times the measured ones, above all on diamond, SiC and nitrides. Where our DFT code holds a lanthanide's 4f shell in the core, it uses pslibrary's PAW files with an added f projector. That projector was set by agreement with VASP, so a repeat in VASP isn't wholly independent. Our DFT code often warns that a k-mesh, which is shifted off Γ, lacks the crystal's symmetry. For 107 bulk crystals with that warning, the HSE06 gaps were within 0.1 eV of VASP's. Its effect on the slabs is untested.", "warnings": ["The 4f electrons of Lu are held in the core, as for a trivalent atom, by pslibrary's PAW files with an added f projector that was set by agreement with VASP.", "Nothing tests how far the two crystals would react in time, or whether this interface could be grown. Other faces, endings or oxygen contents can give very different values."], "substrate": {"formula": "ZnGeP2", "space_group": "I-42d", "lattice_lengths_A": [5.432, 5.432, 10.681], "face": "(110)", "cells_in_the_ending": 1, "outer_planes_before_relaxing": "ZnGeP₂, ZnGeP₂ at 1.9 Å", "on_the_relaxed_bare_face": "each element's outermost atom lies at a depth of 0.0 Å for P, 0.7 Å for Zn and 0.8 Å for Ge", "hse06_gap_eV": 1.87, "r2scan_rvv10_gap_without_spin_orbit_coupling_eV": 1.39, "spin_orbit_coupling_included": true, "bare_ionisation_energy_eV": 5.69, "bare_electron_affinity_eV": 3.83}, "film": {"formula": "LuPd", "space_group": "Pm-3m", "lattice_lengths_A": [3.395, 3.395, 3.395], "face": "(110)", "cells_in_the_ending": 1, "outer_planes_before_relaxing": "LuPd, LuPd at 2.4 Å", "on_the_relaxed_bare_face": "each element's outermost atom lies at a depth of 0.0 Å for Lu and 0.3 Å for Pd", "note": "The lattice lengths are the unstrained crystal's, and the bare levels the strained film's.", "bare_work_function_eV": 3.55}, "fit": "8 cells of LuPd(110) on 3 of ZnGeP₂(110), with [001] along [1-11], in 123.1 Å² and 224 atoms; the film is strained by −2.0% and −3.7% in the plane and +3.2% along its normal", "values": {"electron_barrier_eV": 0.96, "hole_barrier_eV": 0.91, "work_of_separation_J_per_m2": 1.95, "shortest_distance_across_A": 2.59, "interface_dipole_eV": -1.24}, "standard_errors": {}, "definitions": {"electron_barrier_eV": "The substrate's conduction edge less the Fermi level.", "hole_barrier_eV": "The Fermi level less the substrate's valence edge.", "work_of_separation_J_per_m2": "The energy to part the interface into two relaxed slabs, with the film still strained.", "shortest_distance_across_A": "The shortest distance between an atom of the substrate and one of the film.", "interface_dipole_eV": "How far joining raises the film's levels against the substrate's, from where a common vacuum level puts them."}, "search": ["the learned potential PET-MAD, with D3's dispersion, relaxed 32 placings, and has a work of separation of 2.16 J/m² for this one", "ZnGeP₂ ends, before relaxing and in one cell of its face, in ZnGeP₂, ZnGeP₂ at 1.9 Å", "LuPd ends, before relaxing and in one cell of its face, in LuPd, LuPd at 2.4 Å"], "other_endings": [], "bonding": "shortest distance across 2.59 Å (Lu–P, the film's atom first); contacts within 1.17 times their covalent radii and 0.7 Å of both atoms' shortest: Lu–P 9.7 per nm² at 2.59–3.17 Å, Pd–Zn 3.2 per nm² at 2.63–3.01 Å, Pd–Ge 2.4 per nm² at 2.63–2.78 Å, Pd–P 4.1 per nm² at 2.66–2.78 Å, Lu–Ge 4.9 per nm² at 2.70–3.44 Å, Lu–Zn 4.1 per nm² at 2.70–3.18 Å", "structure": {"cell_A": [[6.579, 0.0, 0.0], [0.3, 18.71, 0.0], [0.0, 0.0, 48.0]], "symbols": "P Zn Ge P P Zn Ge P P Zn Ge P P Zn Ge P P Zn Ge P P Zn Ge P P Zn Ge P P Zn Ge P P Zn Ge P P Zn Ge P P Zn Ge P P Zn Ge P P Zn Ge P P Zn Ge P P Zn Ge P P Zn Ge P P Zn Ge P P Zn Ge P P Zn Ge P P Zn Ge P P Zn Ge P P Zn Ge P P Zn Ge P P Zn Ge P P Zn Ge P P Zn Ge P P Zn Ge P P Zn Ge P P Zn Ge P P Zn Ge P P Zn Ge P P Zn Ge P P Zn Ge P P Zn Ge P P Zn Ge P P Zn Ge P Lu Pd Lu Pd Lu Pd Lu Pd Lu Pd Lu Pd Lu Pd Lu Pd Lu Pd Lu Pd Lu Pd Lu Pd Lu Pd Lu Pd Lu Pd Lu Pd Lu Pd Lu Pd Lu Pd Lu Pd Lu Pd Lu Pd Lu Pd Lu Pd Lu Pd Lu Pd Lu Pd Lu Pd Lu Pd Lu Pd Lu Pd Lu Pd Lu Pd Lu Pd Lu Pd Lu Pd Lu Pd Lu Pd Lu Pd Lu Pd", "substrate_atoms": 144, "positions_from_the_learned_potential_A": [[3.18, 2.4, 7.18], [5.2, 3.27, 7.88], [3.02, 0.32, 7.9], [5.47, 5.59, 7.41], [2.27, 5.44, 9.4], [2.29, 3.08, 9.31], [6.55, 0.01, 9.4], [0.05, 2.34, 9.46], [5.54, 5.46, 11.34], [3.57, 18.71, 11.37], [5.53, 3.13, 11.36], [3.33, 2.36, 11.35], [0.05, 2.35, 13.26], [0.0, 0.0, 13.27], [2.24, 3.12, 13.27], [2.27, 5.44, 13.29], [3.32, 2.33, 15.18], [5.53, 3.12, 15.19], [3.29, 0.0, 15.19], [5.58, 5.47, 15.21], [2.29, 5.47, 17.1], [2.24, 3.12, 17.11], [0.0, 0.0, 17.11], [6.61, 2.33, 17.13], [5.56, 5.44, 19.02], [3.29, 0.0, 19.03], [5.53, 3.12, 19.03], [3.34, 2.35, 19.05], [0.05, 2.35, 20.94], [0.0, 0.0, 20.95], [2.24, 3.12, 20.95], [2.27, 5.44, 20.97], [3.32, 2.33, 22.86], [5.53, 3.12, 22.88], [3.29, 0.0, 22.88], [5.58, 5.47, 22.89], [2.28, 5.44, 24.76], [2.24, 3.1, 24.8], [6.57, 0.04, 24.75], [6.6, 2.35, 24.84], [5.49, 5.43, 26.77], [1.14, 6.22, 26.62], [5.52, 3.06, 26.8], [3.31, 2.36, 26.76], [0.05, 2.32, 28.78], [0.51, 18.38, 28.51], [2.37, 3.08, 28.8], [1.91, 5.45, 28.66], [1.09, 8.64, 7.18], [3.11, 9.51, 7.88], [0.93, 6.55, 7.9], [3.38, 11.82, 7.41], [6.75, 11.68, 9.4], [0.19, 9.32, 9.31], [4.45, 6.24, 9.4], [4.53, 8.58, 9.46], [3.45, 11.7, 11.34], [1.18, 6.23, 11.37], [3.44, 9.37, 11.36], [1.24, 8.59, 11.35], [4.53, 8.59, 13.26], [4.49, 6.24, 13.27], [0.15, 9.36, 13.27], [6.76, 11.68, 13.29], [1.22, 8.56, 15.18], [3.44, 9.36, 15.19], [1.2, 6.24, 15.19], [3.49, 11.71, 15.21], [0.2, 11.71, 17.1], [0.15, 9.36, 17.11], [4.49, 6.24, 17.11], [4.51, 8.56, 17.13], [3.47, 11.68, 19.02], [1.2, 6.24, 19.03], [3.44, 9.36, 19.03], [1.24, 8.59, 19.05], [4.53, 8.59, 20.94], [4.49, 6.24, 20.95], [0.15, 9.36, 20.95], [6.76, 11.68, 20.97], [1.22, 8.56, 22.86], [3.44, 9.36, 22.88], [1.2, 6.24, 22.88], [3.49, 11.71, 22.89], [6.76, 11.73, 24.83], [6.71, 9.4, 24.73], [4.47, 6.22, 24.81], [4.54, 8.56, 24.81], [3.47, 11.72, 26.77], [5.71, 12.49, 26.83], [3.5, 9.38, 26.73], [1.32, 8.56, 26.54], [4.6, 8.61, 28.69], [4.18, 6.27, 28.56], [0.44, 9.18, 28.52], [6.6, 11.62, 28.88], [5.58, 14.87, 7.18], [1.01, 15.74, 7.88], [5.41, 12.79, 7.9], [1.28, 18.06, 7.41], [4.66, 17.92, 9.4], [4.68, 15.55, 9.31], [2.36, 12.48, 9.4], [2.44, 14.81, 9.46], [1.35, 17.93, 11.34], [5.67, 12.47, 11.37], [1.35, 15.6, 11.36], [5.72, 14.83, 11.35], [2.44, 14.83, 13.26], [2.39, 12.47, 13.27], [4.64, 15.59, 13.27], [4.66, 17.92, 13.29], [5.71, 14.8, 15.18], [1.35, 15.59, 15.19], [5.68, 12.47, 15.19], [1.39, 17.94, 15.21], [4.68, 17.94, 17.1], [4.64, 15.59, 17.11], [2.39, 12.47, 17.11], [2.42, 14.8, 17.13], [1.37, 17.92, 19.02], [5.68, 12.47, 19.03], [1.35, 15.59, 19.03], [5.73, 14.83, 19.05], [2.44, 14.83, 20.94], [2.39, 12.47, 20.95], [4.64, 15.59, 20.95], [4.66, 17.92, 20.97], [5.71, 14.8, 22.86], [1.35, 15.59, 22.88], [5.68, 12.47, 22.88], [1.39, 17.94, 22.89], [4.7, 17.94, 24.78], [4.6, 15.59, 24.77], [2.4, 12.45, 24.82], [2.41, 14.77, 24.78], [1.48, 17.89, 26.54], [3.38, 0.04, 26.73], [1.22, 15.59, 26.58], [5.61, 14.83, 26.75], [2.15, 15.0, 28.59], [2.34, 12.48, 28.69], [4.51, 15.69, 28.7], [4.71, 18.03, 28.73], [2.89, 9.7, 40.82], [4.5, 7.36, 40.5], [2.85, 7.37, 38.22], [4.54, 9.71, 38.4], [2.89, 9.72, 35.81], [4.5, 7.38, 35.81], [2.83, 7.38, 33.37], [4.45, 9.68, 33.23], [2.79, 9.56, 30.64], [4.64, 7.26, 31.04], [2.81, 5.02, 40.82], [4.42, 2.68, 40.5], [2.78, 2.69, 38.22], [4.46, 5.03, 38.4], [2.82, 5.04, 35.81], [4.42, 2.7, 35.81], [2.78, 2.69, 33.47], [4.53, 5.04, 33.32], [2.91, 5.09, 31.02], [4.19, 2.66, 31.06], [2.74, 0.34, 40.82], [4.65, 16.71, 40.5], [3.0, 16.72, 38.22], [4.39, 0.35, 38.4], [2.74, 0.36, 35.81], [4.65, 16.73, 35.81], [2.98, 16.71, 33.35], [4.28, 0.32, 33.2], [2.6, 0.2, 30.6], [4.77, 16.7, 31.12], [2.96, 14.37, 40.82], [4.57, 12.04, 40.5], [2.93, 12.04, 38.22], [4.61, 14.38, 38.4], [2.97, 14.39, 35.81], [4.57, 12.05, 35.81], [2.95, 12.06, 33.41], [4.72, 14.42, 33.24], [3.08, 14.42, 30.97], [4.42, 12.03, 31.01], [6.18, 9.7, 40.82], [1.21, 7.36, 40.5], [6.14, 7.37, 38.22], [1.25, 9.71, 38.4], [6.18, 9.72, 35.81], [1.21, 7.38, 35.81], [6.14, 7.36, 33.38], [1.27, 9.74, 33.23], [6.05, 9.79, 30.94], [1.07, 7.33, 31.1], [6.1, 5.02, 40.82], [1.13, 2.68, 40.5], [6.07, 2.69, 38.22], [1.17, 5.03, 38.4], [6.1, 5.04, 35.81], [1.13, 2.7, 35.81], [6.02, 2.69, 33.38], [1.1, 5.01, 33.21], [6.23, 4.77, 30.37], [1.24, 2.63, 31.26], [6.03, 0.34, 40.82], [1.36, 16.71, 40.5], [6.29, 16.72, 38.22], [1.1, 0.35, 38.4], [6.03, 0.36, 35.81], [1.36, 16.73, 35.81], [6.32, 16.74, 33.36], [1.12, 0.37, 33.25], [5.89, 0.49, 30.89], [1.2, 16.69, 30.9], [6.25, 14.37, 40.82], [1.28, 12.04, 40.5], [6.22, 12.04, 38.22], [1.32, 14.38, 38.4], [6.25, 14.39, 35.81], [1.28, 12.05, 35.81], [6.22, 12.07, 33.38], [1.25, 14.39, 33.1], [6.38, 14.13, 30.37], [1.43, 11.97, 31.11]], "relaxed_positions_A": [[3.18, 2.4, 7.18], [5.2, 3.27, 7.88], [3.02, 0.32, 7.9], [5.47, 5.59, 7.41], [2.27, 5.44, 9.4], [2.29, 3.08, 9.31], [6.55, 0.01, 9.4], [0.05, 2.34, 9.46], [5.54, 5.46, 11.34], [3.57, 18.71, 11.37], [5.53, 3.13, 11.36], [3.33, 2.36, 11.35], [0.05, 2.35, 13.26], [0.0, 0.0, 13.27], [2.24, 3.12, 13.27], [2.27, 5.44, 13.29], [3.32, 2.33, 15.18], [5.53, 3.12, 15.19], [3.29, 0.0, 15.19], [5.58, 5.47, 15.21], [2.29, 5.47, 17.1], [2.24, 3.12, 17.11], [0.0, 0.0, 17.11], [6.61, 2.33, 17.13], [5.56, 5.44, 19.02], [3.29, 0.0, 19.03], [5.53, 3.12, 19.03], [3.34, 2.35, 19.05], [0.05, 2.35, 20.94], [0.0, 0.0, 20.95], [2.24, 3.12, 20.95], [2.27, 5.44, 20.97], [3.32, 2.33, 22.86], [5.53, 3.12, 22.88], [3.29, 0.0, 22.88], [5.58, 5.47, 22.89], [2.28, 5.44, 24.76], [2.26, 3.1, 24.82], [6.58, 0.04, 24.76], [6.61, 2.36, 24.83], [5.5, 5.43, 26.79], [1.15, 6.21, 26.65], [5.55, 3.05, 26.81], [3.34, 2.36, 26.78], [0.14, 2.27, 28.77], [0.52, 18.31, 28.56], [2.42, 3.08, 28.84], [1.94, 5.43, 28.69], [1.09, 8.64, 7.18], [3.11, 9.51, 7.88], [0.93, 6.55, 7.9], [3.38, 11.82, 7.41], [6.75, 11.68, 9.4], [0.19, 9.32, 9.31], [4.45, 6.24, 9.4], [4.53, 8.58, 9.46], [3.45, 11.7, 11.34], [1.18, 6.23, 11.37], [3.44, 9.37, 11.36], [1.24, 8.59, 11.35], [4.53, 8.59, 13.26], [4.49, 6.24, 13.27], [0.15, 9.36, 13.27], [6.76, 11.68, 13.29], [1.22, 8.56, 15.18], [3.44, 9.36, 15.19], [1.2, 6.24, 15.19], [3.49, 11.71, 15.21], [0.2, 11.71, 17.1], [0.15, 9.36, 17.11], [4.49, 6.24, 17.11], [4.51, 8.56, 17.13], [3.47, 11.68, 19.02], [1.2, 6.24, 19.03], [3.44, 9.36, 19.03], [1.24, 8.59, 19.05], [4.53, 8.59, 20.94], [4.49, 6.24, 20.95], [0.15, 9.36, 20.95], [6.76, 11.68, 20.97], [1.22, 8.56, 22.86], [3.44, 9.36, 22.88], [1.2, 6.24, 22.88], [3.49, 11.71, 22.89], [6.77, 11.73, 24.82], [6.72, 9.39, 24.74], [4.48, 6.22, 24.82], [4.53, 8.56, 24.81], [3.48, 11.73, 26.79], [5.74, 12.47, 26.83], [3.49, 9.39, 26.72], [1.32, 8.55, 26.56], [4.58, 8.63, 28.68], [4.23, 6.27, 28.64], [0.41, 9.19, 28.54], [6.71, 11.61, 28.85], [5.58, 14.87, 7.18], [1.01, 15.74, 7.88], [5.41, 12.79, 7.9], [1.28, 18.06, 7.41], [4.66, 17.92, 9.4], [4.68, 15.55, 9.31], [2.36, 12.48, 9.4], [2.44, 14.81, 9.46], [1.35, 17.93, 11.34], [5.67, 12.47, 11.37], [1.35, 15.6, 11.36], [5.72, 14.83, 11.35], [2.44, 14.83, 13.26], [2.39, 12.47, 13.27], [4.64, 15.59, 13.27], [4.66, 17.92, 13.29], [5.71, 14.8, 15.18], [1.35, 15.59, 15.19], [5.68, 12.47, 15.19], [1.39, 17.94, 15.21], [4.68, 17.94, 17.1], [4.64, 15.59, 17.11], [2.39, 12.47, 17.11], [2.42, 14.8, 17.13], [1.37, 17.92, 19.02], [5.68, 12.47, 19.03], [1.35, 15.59, 19.03], [5.73, 14.83, 19.05], [2.44, 14.83, 20.94], [2.39, 12.47, 20.95], [4.64, 15.59, 20.95], [4.66, 17.92, 20.97], [5.71, 14.8, 22.86], [1.35, 15.59, 22.88], [5.68, 12.47, 22.88], [1.39, 17.94, 22.89], [4.7, 17.94, 24.78], [4.6, 15.6, 24.78], [2.4, 12.46, 24.83], [2.4, 14.78, 24.79], [1.47, 17.9, 26.55], [3.38, 0.03, 26.73], [1.22, 15.6, 26.6], [5.61, 14.83, 26.75], [2.16, 15.07, 28.64], [2.45, 12.48, 28.79], [4.56, 15.68, 28.73], [4.7, 18.03, 28.74], [2.87, 9.71, 40.85], [4.48, 7.37, 40.53], [2.84, 7.38, 38.24], [4.52, 9.71, 38.42], [2.88, 9.72, 35.83], [4.48, 7.39, 35.83], [2.8, 7.4, 33.39], [4.43, 9.67, 33.25], [2.77, 9.55, 30.67], [4.62, 7.29, 31.07], [2.8, 5.03, 40.85], [4.41, 2.69, 40.53], [2.76, 2.7, 38.24], [4.45, 5.04, 38.42], [2.8, 5.05, 35.83], [4.41, 2.71, 35.83], [2.78, 2.68, 33.47], [4.49, 5.06, 33.41], [2.92, 5.12, 31.07], [4.11, 2.68, 31.01], [2.72, 0.35, 40.85], [4.63, 16.72, 40.53], [2.99, 16.73, 38.24], [4.37, 0.36, 38.42], [2.73, 0.37, 35.83], [4.63, 16.74, 35.83], [2.97, 16.72, 33.39], [4.26, 0.31, 33.21], [2.55, 0.16, 30.65], [4.73, 16.73, 31.14], [2.95, 14.38, 40.85], [4.56, 12.04, 40.53], [2.91, 12.05, 38.24], [4.6, 14.39, 38.42], [2.95, 14.4, 35.83], [4.56, 12.06, 35.83], [2.94, 12.08, 33.43], [4.72, 14.43, 33.27], [3.07, 14.45, 31.02], [4.36, 12.04, 31.08], [6.16, 9.71, 40.85], [1.19, 7.37, 40.53], [6.13, 7.38, 38.24], [1.23, 9.71, 38.42], [6.17, 9.72, 35.83], [1.19, 7.39, 35.83], [6.12, 7.36, 33.36], [1.26, 9.75, 33.22], [6.01, 9.85, 30.96], [1.05, 7.36, 31.06], [6.09, 5.03, 40.85], [1.12, 2.69, 40.53], [6.05, 2.7, 38.24], [1.16, 5.04, 38.42], [6.09, 5.05, 35.83], [1.12, 2.71, 35.83], [6.01, 2.71, 33.4], [1.08, 5.01, 33.22], [6.24, 4.72, 30.41], [1.24, 2.61, 31.31], [6.01, 0.35, 40.85], [1.34, 16.72, 40.53], [6.28, 16.73, 38.24], [1.08, 0.36, 38.42], [6.02, 0.37, 35.83], [1.34, 16.74, 35.83], [6.33, 16.76, 33.31], [1.1, 0.38, 33.29], [5.84, 0.56, 30.9], [1.16, 16.66, 30.66], [6.24, 14.38, 40.85], [1.27, 12.04, 40.53], [6.2, 12.05, 38.24], [1.31, 14.39, 38.42], [6.24, 14.4, 35.83], [1.27, 12.06, 35.83], [6.2, 12.07, 33.41], [1.22, 14.4, 33.07], [6.35, 14.01, 30.42], [1.42, 11.95, 31.15]], "largest_force_eV_per_A": 0.072}, "run_times": ["structure search with the learned potential PET-MAD and D3 (224 atoms): 362 s on 16 vCPUs (AMD EPYC).", "r²SCAN+rVV10 potentials and edges of a bulk crystal in our DFT code (8 atoms): 5 s on 16 vCPUs (AMD EPYC).", "HSE06 band edges of a bulk crystal in our DFT code (8 atoms): 21 s on 16 vCPUs (AMD EPYC).", "r²SCAN+rVV10 relaxation of a slab in our DFT code (224 atoms): 3,605 s on 60 vCPUs (AMD EPYC).", "r²SCAN+rVV10 single point of a slab in our DFT code (224 atoms): 1,313 s on 60 vCPUs (AMD EPYC).", "r²SCAN+rVV10 relaxation of a slab in our DFT code (144 atoms): 507 s on 16 vCPUs (Intel Xeon).", "r²SCAN+rVV10 single point of a slab in our DFT code (144 atoms): 274 s on 16 vCPUs (Intel Xeon).", "r²SCAN+rVV10 relaxation of a slab in our DFT code (80 atoms): 1,244 s on 16 vCPUs (Intel Xeon).", "r²SCAN+rVV10 single point of a slab in our DFT code (80 atoms): 657 s on 16 vCPUs (Intel Xeon)."]}